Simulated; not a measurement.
{"formula": "Cs3Al2As3", "space_group": "P2_1/m", "property": "orbital make-up of the electronic states", "method": {"name": "r²SCAN+rVV10, with Löwdin's projections of the states", "program": "our DFT code", "known_error": "In our tests on 61 crystals, our DFT code and VASP agreed within 0.05 eV on a centre and 1 point on a share nine times in ten, but another choice of orbitals often changes a share by 10 to 60% of itself, and typically moves a centre by 0.1 eV, or by 0.3 for an early metal's d and 0.7 for a metal's p."}, "notes": ["Our DFT code projects the states on free atoms' orbitals, made orthogonal by Löwdin's method, and our own script averages over energy, so counts and shares are approximate.", "A shell's centre is the mean energy of the middle 80% of its filled states, over all its element's atoms, and its marks are the means around their 10% and 90% points. Its count includes its share of the bonds, so a formally empty shell has one too.", "Energies are from the valence-band top, and states are counted down to −17 eV. A shell may have gaps between its marks, so its centre is a mean and needn't be a level. Weight in a distant band can pull a mark far out, and the centre too.", "The shares of the highest filled and the lowest empty state are means over any states that are degenerate with them. Those within 0.3 eV can differ, since a flatter band nearby can outweigh that state.", "The empty d shell of Cs isn't projected on, so the other atoms' shares take in part of that weight.", "These states are calculated without spin–orbit coupling, which would split Cs 5p.", "The remaining notes are on the crystal's structure and ground state.", "The gap in r²SCAN+rVV10 is typically 20 to 30% too narrow, by our tests."], "caution": "Some of these results are doubtful; see the notes after them.", "structure": {"cell": {"a": 8.093, "b": 6.022, "c": 10.904, "beta": 109.52}, "sites": [["Cs", "2e", 0.0284, 0.25, 0.1454], ["Cs", "2e", 0.3482, 0.25, 0.9396], ["Cs", "2e", 0.9632, 0.25, 0.5957], ["Al", "4f", 0.49, 0.0002, 0.3498], ["As", "2e", 0.3262, 0.25, 0.4638], ["As", "2e", 0.6704, 0.25, 0.2703], ["As", "2e", 0.7083, 0.25, 0.8128]], "relaxed_in": "r²SCAN+rVV10", "starting_structure": "a guess, made by putting other elements into another crystal's structure, and relaxing or resizing it with learned potentials"}, "values": {"filled_shells": {"Cs 5p": {"electrons_per_atom": 5.9, "centre_eV": -9.37, "lower_mark_eV": -10.2, "upper_mark_eV": -8.8}, "Al 3p": {"electrons_per_atom": 1.8, "centre_eV": null, "lower_mark_eV": null, "upper_mark_eV": -1.3}, "As 4s": {"electrons_per_atom": 1.6, "centre_eV": -9.7, "lower_mark_eV": -11.4, "upper_mark_eV": -4.8}, "As 4p": {"electrons_per_atom": 4.3, "centre_eV": -1.65, "lower_mark_eV": -4.6, "upper_mark_eV": -0.3}}, "shares_within_0.3_eV_of_the_valence_band_top_percent": {"As 4p": 89, "Al 3p": 2, "the rest": 9}, "shares_within_0.3_eV_of_the_conduction_band_bottom_percent": {"Al 3p": 37, "As 4p": 8, "As 4s": 6, "the rest": 49}, "shares_of_the_highest_filled_state_percent": {"As 4p": 89, "Al 3p": 1, "As 4s": 1, "the rest": 9}, "shares_of_the_lowest_empty_state_percent": {"Al 3p": 43, "As 4s": 6, "As 4p": 6, "the rest": 45}}, "ground_state": {"method": "r²SCAN+rVV10", "program": "our DFT code", "energy_above_hull_meV_per_atom": 0, "magnetic_order": "none"}, "notes_on_the_results": {"notes": ["Part of Al 3p lies far down, among the s bands, which pull its lower mark down to −10.8 eV, and can pull its centre too, which comes out at −4.83 eV, so neither is given as a value.", "The highest energy at which Cs 5p holds most of the states is −8.68 eV, and the next band begins 3.50 eV above that.", "The rest of the states lies in shells that aren't named, such as most elements' outer s, or in no orbital, as between the atoms. At the conduction-band bottom it is so large that the named shells are a poor description. Most metals' empty p shells aren't projected on, so their neighbours' counts and shares take in part of that weight."]}, "run_times": {"this_property": ["Our DFT code, r²SCAN+rVV10 single point with density of states (16 atoms, 48 k-points, 432-point k-mesh for the density of states): 48 s on 16 vCPUs (AMD EPYC)."]}}